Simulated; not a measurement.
{"formula": "La3YRu8P8", "space_group": "P4/mmm", "property": "plasma frequency and Fermi velocity", "method": {"name": "r²SCAN", "program": "The DFT code and BoltzTraP2 26.3.1", "known_error": "In our tests on 28 metals, its plasma frequencies missed the measured ones by 13% in the median and were mostly too high, most of all in the magnets Fe and FeSn, at 1.7 and 2.6 times the measured."}, "notes": ["BoltzTraP2 interpolated the bands from 1020 irreducible k-points. The sums over the Fermi surface are at 300 K, without spin–orbit coupling. The plasma frequency is Drude's, unscreened. All electrons are taken to have one mean free path λ, which isn't calculated. Correlations that make electrons heavier are left out."], "structure": {"cell": {"a": 4.026, "c": 21.266}, "sites": [["La", "1a", 0, 0, 0], ["La", "2h", 0.5, 0.5, 0.2591], ["Y", "1b", 0, 0, 0.5], ["Ru", "4i", 0, 0.5, 0.129], ["Ru", "4i", 0, 0.5, 0.388], ["P", "2g", 0, 0, 0.183], ["P", "2g", 0, 0, 0.3328], ["P", "2h", 0.5, 0.5, 0.0752], ["P", "2h", 0.5, 0.5, 0.4425]], "relaxed_in": "r²SCAN", "starting_structure": "a guess, made by putting other elements into another crystal's structure, and relaxing or resizing it with learned potentials"}, "values": {"plasma_frequency_eV": 3.74, "rms_fermi_velocity_1e5_m_per_s": 4.45, "resistivity_times_mean_free_path_1e-16_ohm_m2": 17.3, "lowest_plasma_frequency_eV": 3.66, "highest_plasma_frequency_eV": 3.9, "resistivity_times_mean_free_path_along_best_axis_1e-16_ohm_m2": 15.5, "resistivity_times_mean_free_path_along_worst_axis_1e-16_ohm_m2": 18.4}, "ground_state": {"method": "r²SCAN", "program": "dft", "energy_above_hull_meV_per_atom": 0, "magnetic_order": "none"}, "notes_on_the_results": {"notes": ["The plasma frequency is 3.66 eV in the ab plane and 3.90 along c, with a root mean square of 3.74. On their own k-mesh, these sums have 0.47 states per eV and atom at the Fermi level.", "The resistivity times λ is 18.4 × 10⁻¹⁶ Ω m² in the ab plane and 15.5 along c, with a harmonic mean of 17.3."]}, "run_times": {"this_property": ["r²SCAN single point with band energies, 10 runs (20 atoms, 128 k-points): from 12 s (bands at 40 k-points) to 63 s (bands at 320 k-points) on 16 vCPUs (AMD EPYC), summing to 7.1 min.", "BoltzTraP2, band interpolation and Boltzmann transport, 5 runs (20 atoms, 11 bands): from 5 s (77 irreducible k-points) to 14 s (1,020 irreducible k-points) on 4 vCPUs (AMD EPYC), summing to 39 s.", "Together these used 1.9 vCPU-hours."]}}